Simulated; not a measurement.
{"formula": "LaRhPdAl2", "space_group": "P4/nmm", "property": "plasma frequency and Fermi velocity", "method": {"name": "r²SCAN", "program": "The DFT code and BoltzTraP2 26.3.1", "known_error": "In our tests on 28 metals, its plasma frequencies missed the measured ones by 13% in the median and were mostly too high, most of all in the magnets Fe and FeSn, at 1.7 and 2.6 times the measured."}, "notes": ["BoltzTraP2 interpolated the bands from 1768 irreducible k-points. The sums over the Fermi surface are at 300 K, without spin–orbit coupling. The plasma frequency is Drude's, unscreened. All electrons are taken to have one mean free path λ, which isn't calculated. Correlations that make electrons heavier are left out."], "structure": {"origin_choice": 2, "cell": {"a": 4.361, "c": 10.124}, "sites": [["La", "2c", 0.25, 0.25, 0.2385], ["Pd", "2c", 0.25, 0.25, 0.6315], ["Rh", "2a", 0.75, 0.25, 0], ["Al", "2b", 0.75, 0.25, 0.5], ["Al", "2c", 0.25, 0.25, 0.8849]], "relaxed_in": "r²SCAN", "starting_structure": "a guess, made by putting other elements into a known structure and scaling its cell"}, "values": {"plasma_frequency_eV": 3.84, "rms_fermi_velocity_1e5_m_per_s": 4.57, "resistivity_times_mean_free_path_1e-16_ohm_m2": 16.8, "lowest_plasma_frequency_eV": 3.01, "highest_plasma_frequency_eV": 4.19, "resistivity_times_mean_free_path_along_best_axis_1e-16_ohm_m2": 13.9, "resistivity_times_mean_free_path_along_worst_axis_1e-16_ohm_m2": 28.7}, "ground_state": {"method": "r²SCAN", "program": "dft", "energy_above_hull_meV_per_atom": 35, "magnetic_order": "none"}, "notes_on_the_results": {"notes": ["The plasma frequency is 4.19 eV in the ab plane and 3.01 along c, with a root mean square of 3.84. On their own k-mesh, these sums have 0.52 states per eV and atom at the Fermi level.", "The resistivity times λ is 13.9 × 10⁻¹⁶ Ω m² in the ab plane and 28.7 along c, with a harmonic mean of 16.8."]}, "run_times": {"this_property": ["r²SCAN single point with band energies (10 atoms, 256 k-points, bands at 50 k-points): 15 s on 4 vCPUs (AMD EPYC).", "r²SCAN single point with band energies, 9 runs (10 atoms, 256 k-points): from 7 s (bands at 126 k-points) to 24 s (bands at 884 k-points) on 16 vCPUs (AMD EPYC), summing to 2.3 min.", "BoltzTraP2, band interpolation and Boltzmann transport, 5 runs (10 atoms, 9 bands): from 4 s (50 irreducible k-points) to 19 s (1,768 irreducible k-points) on 4 vCPUs (AMD EPYC), summing to 38 s.", "Together these used 41 vCPU-minutes."]}}